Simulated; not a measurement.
{"material": "Fm-3m ScB₁₂(100) on Cm AlGa₃N₄(010) [wurtzite (11-20)]", "family": "metals on semiconductors and insulators", "design": {"substrate": "AlGa3N4", "film": "ScB12", "fit": 1}, "method": "One abrupt interface between two stoichiometric slabs in vacuum, at 0 K, with the film strained to the substrate. Indices are on the axes of each space group's standard setting. Each crystal was relaxed beforehand in r²SCAN+rVV10 in VASP. The learned potential PET-MAD ranked its faces and endings, and with D3 chose the arrangement, and but for magnetic metals and some other magnets set the film's thinning and inner displacements and each slab's far face, which DFT holds as they are. r²SCAN+rVV10 in our DFT code (PAW, 480 eV, dipole correction) relaxed up to 6 Å on each side of the interface, and the same atoms of each slab alone, for up to three pairs of endings. The values are those of the pair with the highest work of separation less the cost of its two cuts, which is the potential's less what the bare slabs gain in DFT. Band edges are those of the unstrained bulk crystals in HSE06, plus any spin–orbit shift from r²SCAN in VASP, lined up by the atoms' potentials in each slab's middle, and followed to the interface along any field there.", "check_against_measurements": {"summary": "The barriers were compared with published measurements on 249 pairs, whatever face was measured and with a pair's two barriers related by its measured gap, and were 0.45 eV off for electrons and 0.53 for holes (root mean square), with the largest misses on wide gaps. Their differences between two substrates under one metal beat predicting none, though for electrons only narrowly without the gaps of over 5 eV, but those between two metals on one substrate didn't: they were 0.44 eV off against 0.38, though 70% of those measured at 0.2 eV or more had the right sign. The works were compared with those of 62 pairs, mostly from liquid drops on ceramics or glass and then raised by 28% (the median by which the solid metals' calculated surface energies exceed their liquids' measured surface tensions), and were 0.76 J/m² too high on average, most of all on nitrides, SiC and diamond, and their differences were worse than predicting none (1.04 against 0.54 J/m²). The dipole is unchecked. Where two metals' barriers were calculated to differ by 0.65 eV or more, the measured difference was typically a third of that, so a ranking of metals is the calculation's, and may not hold in real contacts. The 25 electron barriers that were calculated at 0.6 eV or less, with 1.5 eV or more for holes, were 0.5 eV too low on average. About a fifth of the library was added after this comparison: most of its magnets, ordered alloys and semimetals, every crystal of over 24 atoms, and those with Pr, Nd or a noble gas. Eleven electron barriers with those metals, seven of them Cr's, were then 0.77 eV off, or 0.43 without Cr on BN, which was 2.2 eV too low. Three more were stopped unfinished.", "properties": {"electron barrier": {"bar": "missed, with an error in a change of substrate of 0.63 eV, against a bar of 0.40 and 1.31 for predicting no change", "least_change_taken_as_resolved": "0.65 eV"}, "hole barrier": {"bar": "missed, with an error in a change of substrate of 0.80 eV, against a bar of 0.40 and 1.71 for predicting no change", "least_change_taken_as_resolved": "0.8 eV"}}, "failed": {"a barrier's change between two metals on one substrate": "an error of 0.44 eV, against a bar of 0.40 and 0.38 for predicting no change", "work of separation": "an error in a change of 1.04 J/m², against a bar of 0.45 and 0.54 for predicting no change"}}, "known_limit": "Against measurements of liquid metals on crystals with a gap, this method's works of separation did worse than predicting no change. They are those of ideal, clean faces, and can be many times the measured ones, above all on diamond, SiC and nitrides. Our DFT code often warns that a k-mesh, which is shifted off Γ, lacks the crystal's symmetry. For 107 bulk crystals with that warning, the HSE06 gaps were within 0.1 eV of VASP's. Its effect on the slabs is untested.", "warnings": ["AlGa₃N₄ is a small ordered cell, which stands for a crystal whose mixed atoms are usually disordered. Its gap and band edges may differ from a random one's by a few tenths of an eV.", "Nothing tests how far the two crystals would react in time, or whether this interface could be grown. Other faces, endings or oxygen contents can give very different values."], "caution": "Some of these results are doubtful; see the notes after them.", "substrate": {"formula": "AlGa3N4", "space_group": "Cm", "lattice_lengths_A": [11.642, 3.161, 5.475], "face": "(010)", "cells_in_the_ending": 1, "outer_planes_before_relaxing": "AlGa₃N₄, AlGa₃N₄ at 1.6 Å", "on_the_relaxed_bare_face": "each element's outermost atom lies at a depth of 0.0 Å for N, 0.2 Å for Ga and 0.3 Å for Al", "hse06_gap_eV": 3.73, "r2scan_rvv10_gap_without_spin_orbit_coupling_eV": 2.87, "spin_orbit_coupling_included": true, "bare_ionisation_energy_eV": 6.68, "bare_electron_affinity_eV": 2.95}, "film": {"formula": "ScB12", "space_group": "Fm-3m", "lattice_lengths_A": [7.398, 7.398, 7.398], "face": "(100)", "cells_in_the_ending": 1, "outer_planes_before_relaxing": "B₄, B₄ at 1.2 Å, ScB₄ at 2.4 Å", "on_the_relaxed_bare_face": "each element's outermost atom lies at a depth of 0.0 Å for B and 2.6 Å for Sc", "note": "The lattice lengths are the unstrained crystal's, and the bare levels the strained film's.", "bare_work_function_eV": 5.0}, "fit": "2 cells of ScB₁₂(100) on 1 of AlGa₃N₄(010), with [011] along [001], in 56.3 Å² and 174 atoms; the film is strained by +4.7% and −1.8% in the plane and −0.9% along its normal", "values": {"electron_barrier_eV": 1.4, "hole_barrier_eV": 2.33, "work_of_separation_J_per_m2": 3.16, "shortest_distance_across_A": 1.48, "interface_dipole_eV": 0.65}, "standard_errors": {}, "definitions": {"electron_barrier_eV": "The substrate's conduction edge less the Fermi level.", "hole_barrier_eV": "The Fermi level less the substrate's valence edge.", "work_of_separation_J_per_m2": "The energy to part the interface into two relaxed slabs, with the film still strained.", "shortest_distance_across_A": "The shortest distance between an atom of the substrate and one of the film.", "interface_dipole_eV": "How far joining raises the film's levels against the substrate's, from where a common vacuum level puts them."}, "search": ["the learned potential PET-MAD, with D3's dispersion, relaxed 64 placings of 2 pairs of endings, and has a work of separation of 3.57 J/m² for this one", "AlGa₃N₄ ends, before relaxing and in one cell of its face, in AlGa₃N₄, AlGa₃N₄ at 1.6 Å", "ScB₁₂ ends, before relaxing and in one cell of its face, in B₄, B₄ at 1.2 Å, ScB₄ at 2.4 Å", "AlGa₃N₄'s indices are on its ordered cell's axes, and its (010) is the (11-20) face of its parent wurtzite"], "other_endings": ["in the same DFT with ScB₁₂ ending in ScB₄, B₄ at 1.3 Å, B₄ at 2.4 Å, which ranks 0.98 J/m² behind: electron barrier 0.70 eV, hole barrier 3.03 eV, dipole +0.32 eV and work of separation 2.23 J/m², with a bare work function of 3.97 eV for ScB₁₂ and B–N nearest across (its joined cell's furthest atom, of B, moved 0.42 Å)"], "bonding": "shortest distance across 1.48 Å (B–N, the film's atom first); contacts within 1.17 times their covalent radii and 0.7 Å of both atoms' shortest: B–N 7.1 per nm² at 1.48–1.51 Å, B–Ga 5.3 per nm² at 2.14–2.17 Å, B–Al 1.8 per nm² at 2.26 Å", "structure": {"cell_A": [[5.475, 0.0, 0.0], [0.001, 10.274, 0.0], [0.0, 0.0, 43.2]], "symbols": "Ga Ga Ga Al N N N N Ga Ga Ga Al N N N N Ga Ga Ga Al N N N N Ga Ga Ga Al N N N N Ga Ga Ga Al N N N N Ga Ga Ga Al N N N N Ga Ga Ga Al N N N N Ga Ga Ga Al N N N N Ga Ga Ga Al N N N N Ga Ga Ga Al N N N N Ga Ga Ga Al N N N N Ga Ga Ga Al N N N N Sc B B B B B B B B B B B B Sc B B B B B B B B B B B B Sc B B B B B B B B B B B B Sc B B B B B B B B B B B B Sc B B B B B B B B B B B B Sc B B B B B B B B B B B B", "substrate_atoms": 96, "positions_from_the_learned_potential_A": [[2.54, 5.03, 7.47], [1.08, 2.45, 7.49], [2.56, 10.17, 7.48], [1.09, 7.61, 7.51], [2.76, 3.22, 7.33], [0.88, 0.65, 7.22], [2.71, 8.36, 7.28], [0.9, 5.85, 7.27], [5.45, 0.0, 8.79], [3.67, 7.72, 8.8], [5.46, 5.15, 8.79], [3.66, 2.59, 8.82], [0.04, 8.32, 8.86], [3.65, 5.78, 8.83], [5.44, 3.2, 8.84], [3.65, 0.69, 8.83], [2.73, 5.14, 10.44], [0.92, 2.58, 10.45], [2.74, 0.01, 10.45], [0.92, 7.72, 10.45], [2.78, 3.17, 10.43], [0.9, 0.63, 10.41], [2.71, 8.34, 10.43], [0.91, 5.81, 10.42], [5.48, 10.27, 12.01], [3.65, 7.72, 12.01], [0.01, 5.16, 12.01], [3.65, 2.59, 12.01], [0.04, 8.31, 12.01], [3.65, 5.77, 12.01], [5.44, 3.21, 12.01], [3.66, 0.69, 12.01], [2.74, 5.14, 13.59], [0.91, 2.58, 13.59], [2.75, 0.02, 13.59], [0.92, 7.72, 13.59], [2.78, 3.17, 13.59], [0.91, 0.64, 13.59], [2.7, 8.34, 13.59], [0.92, 5.83, 13.59], [5.48, 10.27, 15.17], [3.65, 7.72, 15.17], [0.01, 5.16, 15.17], [3.65, 2.59, 15.17], [0.04, 8.31, 15.17], [3.65, 5.77, 15.17], [5.44, 3.21, 15.17], [3.66, 0.69, 15.17], [2.74, 5.14, 16.75], [0.91, 2.58, 16.75], [2.75, 0.02, 16.75], [0.92, 7.72, 16.75], [2.78, 3.17, 16.75], [0.91, 0.64, 16.75], [2.7, 8.34, 16.75], [0.92, 5.83, 16.75], [5.48, 10.27, 18.33], [3.65, 7.72, 18.33], [0.01, 5.16, 18.33], [3.65, 2.59, 18.33], [0.04, 8.31, 18.33], [3.65, 5.77, 18.33], [5.44, 3.21, 18.33], [3.66, 0.69, 18.33], [2.74, 5.14, 19.9], [0.92, 2.58, 19.89], [2.75, 0.02, 19.9], [0.92, 7.72, 19.89], [2.78, 3.18, 19.91], [0.92, 0.64, 19.91], [2.7, 8.34, 19.91], [0.92, 5.82, 19.91], [5.47, 10.27, 21.48], [3.65, 7.72, 21.47], [0.0, 5.16, 21.48], [3.66, 2.58, 21.47], [0.03, 8.31, 21.47], [3.65, 5.77, 21.49], [5.44, 3.21, 21.47], [3.66, 0.69, 21.49], [2.73, 5.13, 23.06], [0.92, 2.59, 23.03], [2.74, 0.0, 23.04], [0.91, 7.72, 23.02], [2.78, 3.17, 23.06], [0.92, 0.65, 23.06], [2.69, 8.34, 23.05], [0.93, 5.83, 23.07], [0.07, 0.05, 24.67], [3.57, 7.77, 24.68], [0.07, 5.2, 24.67], [3.6, 2.6, 24.67], [5.45, 8.32, 24.54], [3.65, 5.77, 24.65], [5.4, 3.2, 24.57], [3.66, 0.67, 24.64], [2.02, 4.21, 35.61], [3.0, 7.07, 35.92], [1.32, 6.89, 35.69], [4.26, 3.17, 35.98], [4.54, 4.78, 35.73], [0.21, 5.8, 34.93], [3.8, 2.46, 34.47], [0.11, 2.56, 34.79], [3.68, 5.88, 34.76], [1.02, 5.08, 33.57], [2.89, 3.29, 33.28], [1.0, 3.33, 33.47], [2.82, 5.07, 33.49], [4.66, 6.81, 32.22], [0.08, 4.38, 32.24], [3.77, 4.38, 32.2], [1.83, 5.89, 32.22], [1.83, 2.41, 32.22], [2.84, 3.31, 31.08], [0.99, 5.07, 30.9], [2.78, 5.07, 30.91], [0.94, 3.32, 31.07], [3.75, 2.47, 29.89], [0.08, 5.88, 29.69], [3.68, 5.87, 29.71], [0.05, 2.52, 29.85], [1.9, 4.21, 28.73], [2.75, 6.9, 28.57], [0.96, 6.94, 28.55], [4.61, 3.31, 28.53], [4.59, 4.97, 28.53], [0.25, 5.76, 27.46], [3.54, 2.64, 27.23], [5.3, 2.31, 27.13], [3.9, 6.06, 27.23], [1.36, 4.88, 26.37], [2.39, 3.55, 26.25], [0.67, 3.11, 25.86], [3.05, 5.32, 25.93], [2.02, 9.34, 35.61], [3.0, 1.93, 35.92], [1.32, 1.76, 35.69], [4.27, 8.31, 35.98], [4.54, 9.92, 35.73], [0.21, 0.66, 34.93], [3.8, 7.59, 34.47], [0.11, 7.7, 34.79], [3.68, 0.74, 34.76], [1.02, 10.22, 33.57], [2.89, 8.43, 33.28], [1.0, 8.46, 33.47], [2.82, 10.21, 33.49], [4.65, 1.67, 32.22], [0.08, 9.52, 32.24], [3.77, 9.52, 32.2], [1.83, 0.75, 32.22], [1.83, 7.55, 32.22], [2.84, 8.45, 31.08], [0.99, 10.21, 30.9], [2.78, 10.21, 30.91], [0.94, 8.46, 31.07], [3.73, 7.62, 29.87], [0.09, 0.75, 29.69], [3.68, 0.73, 29.7], [0.04, 7.65, 29.86], [1.9, 9.34, 28.73], [2.78, 1.8, 28.56], [0.98, 1.82, 28.56], [4.67, 8.45, 28.53], [4.61, 10.11, 28.53], [0.27, 0.63, 27.47], [3.54, 7.78, 27.29], [5.3, 7.44, 27.13], [3.92, 0.92, 27.23], [1.38, 10.03, 26.35], [2.4, 8.69, 26.28], [0.67, 8.25, 25.86], [3.05, 0.22, 25.92]], "relaxed_positions_A": [[2.54, 5.03, 7.47], [1.08, 2.45, 7.49], [2.56, 10.17, 7.48], [1.09, 7.61, 7.51], [2.76, 3.22, 7.33], [0.88, 0.65, 7.22], [2.71, 8.36, 7.28], [0.9, 5.85, 7.27], [5.45, 0.0, 8.79], [3.67, 7.72, 8.8], [5.46, 5.15, 8.79], [3.66, 2.59, 8.82], [0.04, 8.32, 8.86], [3.65, 5.78, 8.83], [5.44, 3.2, 8.84], [3.65, 0.69, 8.83], [2.73, 5.14, 10.44], [0.92, 2.58, 10.45], [2.74, 0.01, 10.45], [0.92, 7.72, 10.45], [2.78, 3.17, 10.43], [0.9, 0.63, 10.41], [2.71, 8.34, 10.43], [0.91, 5.81, 10.42], [5.48, 10.27, 12.01], [3.65, 7.72, 12.01], [0.01, 5.16, 12.01], [3.65, 2.59, 12.01], [0.04, 8.31, 12.01], [3.65, 5.77, 12.01], [5.44, 3.21, 12.01], [3.66, 0.69, 12.01], [2.74, 5.14, 13.59], [0.91, 2.58, 13.59], [2.75, 0.02, 13.59], [0.92, 7.72, 13.59], [2.78, 3.17, 13.59], [0.91, 0.64, 13.59], [2.7, 8.34, 13.59], [0.92, 5.83, 13.59], [5.48, 10.27, 15.17], [3.65, 7.72, 15.17], [0.01, 5.16, 15.17], [3.65, 2.59, 15.17], [0.04, 8.31, 15.17], [3.65, 5.77, 15.17], [5.44, 3.21, 15.17], [3.66, 0.69, 15.17], [2.74, 5.14, 16.75], [0.91, 2.58, 16.75], [2.75, 0.02, 16.75], [0.92, 7.72, 16.75], [2.78, 3.17, 16.75], [0.91, 0.64, 16.75], [2.7, 8.34, 16.75], [0.92, 5.83, 16.75], [5.48, 10.27, 18.33], [3.65, 7.72, 18.33], [0.01, 5.16, 18.33], [3.65, 2.59, 18.33], [0.04, 8.31, 18.33], [3.65, 5.77, 18.33], [5.44, 3.21, 18.33], [3.66, 0.69, 18.33], [2.74, 5.13, 19.91], [0.91, 2.57, 19.9], [2.74, 0.01, 19.91], [0.92, 7.72, 19.9], [2.77, 3.17, 19.9], [0.91, 0.63, 19.91], [2.7, 8.34, 19.9], [0.92, 5.82, 19.91], [5.47, 10.26, 21.49], [3.65, 7.7, 21.48], [0.0, 5.14, 21.49], [3.65, 2.57, 21.48], [0.02, 8.3, 21.46], [3.65, 5.76, 21.5], [5.44, 3.2, 21.47], [3.65, 0.67, 21.49], [2.73, 5.11, 23.08], [0.91, 2.58, 23.04], [2.73, -0.01, 23.06], [0.9, 7.71, 23.03], [2.77, 3.16, 23.05], [0.91, 0.64, 23.06], [2.68, 8.32, 23.03], [0.92, 5.82, 23.07], [0.08, 0.04, 24.7], [3.55, 7.77, 24.69], [0.08, 5.19, 24.7], [3.6, 2.58, 24.66], [5.44, 8.3, 24.55], [3.64, 5.75, 24.68], [5.39, 3.18, 24.57], [3.65, 0.65, 24.66], [2.05, 4.26, 35.66], [3.03, 7.12, 35.97], [1.36, 6.94, 35.74], [4.3, 3.22, 36.03], [4.57, 4.83, 35.78], [0.25, 5.85, 34.97], [3.84, 2.51, 34.52], [0.14, 2.61, 34.84], [3.71, 5.93, 34.81], [1.06, 5.13, 33.62], [2.92, 3.34, 33.33], [1.03, 3.38, 33.52], [2.85, 5.12, 33.54], [4.69, 6.86, 32.27], [0.12, 4.43, 32.29], [3.81, 4.43, 32.25], [1.87, 5.94, 32.27], [1.86, 2.46, 32.27], [2.87, 3.36, 31.13], [1.03, 5.12, 30.95], [2.81, 5.12, 30.96], [0.97, 3.37, 31.12], [3.76, 2.54, 29.92], [0.12, 5.93, 29.74], [3.71, 5.92, 29.77], [0.06, 2.57, 29.93], [1.94, 4.29, 28.7], [2.78, 6.97, 28.63], [0.99, 7.03, 28.62], [4.7, 3.36, 28.59], [4.63, 5.02, 28.58], [0.3, 5.81, 27.53], [3.58, 2.7, 27.32], [5.33, 2.34, 27.18], [3.94, 6.12, 27.3], [1.36, 4.92, 26.39], [2.36, 3.52, 26.3], [0.67, 3.12, 25.88], [3.06, 5.43, 26.01], [2.05, 9.39, 35.66], [3.03, 1.98, 35.97], [1.36, 1.8, 35.74], [4.3, 8.36, 36.03], [4.57, 9.96, 35.78], [0.25, 0.71, 34.97], [3.84, 7.64, 34.52], [0.14, 7.75, 34.84], [3.71, 0.79, 34.81], [1.06, 10.26, 33.62], [2.92, 8.48, 33.33], [1.03, 8.51, 33.52], [2.85, 10.26, 33.54], [4.69, 1.72, 32.27], [0.12, 9.56, 32.29], [3.81, 9.57, 32.25], [1.87, 0.8, 32.27], [1.86, 7.6, 32.27], [2.87, 8.5, 31.13], [1.03, 10.26, 30.95], [2.81, 10.26, 30.96], [0.97, 8.51, 31.12], [3.76, 7.67, 29.93], [0.13, 0.79, 29.73], [3.71, 0.79, 29.76], [0.06, 7.7, 29.93], [1.94, 9.41, 28.7], [2.78, 1.85, 28.61], [0.99, 1.89, 28.62], [4.7, 8.5, 28.6], [4.63, 10.16, 28.58], [0.3, 0.66, 27.53], [3.57, 7.84, 27.36], [5.32, 7.48, 27.19], [3.94, 0.98, 27.28], [1.36, 10.05, 26.38], [2.4, 8.67, 26.3], [0.65, 8.27, 25.89], [3.07, 0.28, 25.99]], "largest_force_eV_per_A": 0.076}, "notes_on_the_results": {"warnings": ["ScB₁₂ has few states at its Fermi level, which its faces, strain or doping can therefore move, and it's calculated without spin–orbit coupling."]}, "run_times": ["structure search with the learned potential PET-MAD and D3 (174 atoms): 532 s on 16 vCPUs (AMD EPYC).", "r²SCAN+rVV10 potentials and edges of a bulk crystal in our DFT code (8 atoms): 8 s on 16 vCPUs (Intel Xeon).", "HSE06 band edges of a bulk crystal in our DFT code (8 atoms): 14 s on 16 vCPUs (Intel Xeon).", "r²SCAN+rVV10 relaxation of a slab in our DFT code, 5 runs (78 to 174 atoms): 68 to 750 s each on 16 vCPUs (AMD EPYC, Intel Xeon).", "r²SCAN+rVV10 single point of a slab in our DFT code, 3 runs (96 to 174 atoms): 183 to 427 s each on 60 vCPUs (AMD EPYC, Intel Xeon).", "r²SCAN+rVV10 single point of a slab in our DFT code, 2 runs (78 atoms): 90 to 108 s each on 16 vCPUs (Intel Xeon)."]}